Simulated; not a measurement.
{"title": "Ordered monolayers of R–SH (R = butyl) on bare rutile GeO₂(110)", "method": "Plane-wave PAW DFT in VASP 6.6.1, at 0 K with no vibrations. rev-vdW-DF2 relaxed the structures, and r²SCAN+rVV10, optB88-vdW and BEEF-vdW are single points on those. The three vdW-DFs use VASP's recommended PAW datasets at 500 eV, and r²SCAN+rVV10 harder ones at 600 eV. The single points have real-space projectors, a dipole correction and on a metal a finer mesh of k-points than the relaxations. Smearing is Gaussian, of 0.15 eV on a metal and otherwise 0.03, and energies are extrapolated to none. At each density, rigid molecules with extended chains were packed from random starts, the learned potential PET-MAD-S with D3 relaxed and varied the best of those, and DFT relaxed the lowest few. The free molecule is the lowest of up to four conformers, with its chain extended. A second search on the potential began from the lowest arrangements of the heads and their protons that it had found with ethyl tails.", "known_errors": "This kind of calculation missed our marks against measured monolayers, each of which was compared at its measured density, or else at the one with the lowest energy per molecule. For 33 layers the change of work function was off by 0.5 to 0.6 eV (69 to 87%, by the functional), mostly too negative, which is about as poor as guessing one value. Only 8 of those were measured from a clean face, and there rev-vdW-DF2 was off by 0.4 eV (56%). The tilts of 22 were off by 23° (109%), mostly too large. The thicknesses of 13 were off by 18%, and the densities of 18 by 19%, both mostly too small. The energies are unchecked. A second, harder search of 55 random layers found a packing over 0.1 eV lower for 3 of them, by up to 0.3 eV (16%). It moved their changes of work function, which depend strongly on the packing, by about 0.14 eV (12%) on average, and by up to 1.6 eV. Finer k-points moved 16 layers' energies by at most 0.02 eV (0.3% on average). The layer is a perfect crystal with at most three molecules in its cell, on a flat face. So small a cell can space the heads unevenly, which overstates a layer's crowding. A real layer has disordered chains, domains and pinholes, and may rebuild the face, as thiolates do on Cu, Ag and Au by binding adatoms. The search started from the stated form of the head, with acidic protons free to move, so another form may be lower. No barrier to forming the layer, or to its falling apart, was calculated. The energies leave out the entropy that a gas loses on binding, and any solvent, so they don't by themselves say which density forms. ", "face": {"name": "bare rutile GeO₂(110)", "made": "The slab was cut from the bulk crystal, with 4 trilayers, of which the lowest 2 are held. Its back is bare and relaxed. It keeps the lattice constants of r²SCAN+rVV10, and was relaxed again in each layer's own cell.", "caveat": "Binding on this face changes with the number of layers. On the bare slab, split water is bound about 0.1 eV (7%) more weakly than with five or six."}, "molecule": {"formula": "C₄H₁₀S", "smiles": "SCCCC", "R": "butyl"}, "equation": "R–SH → RS* + H*", "notation": "* marks what is on the face, and a negative energy is downhill from the clean face and the gas. The H* is on one of the face's anions. A tilt is from the face's normal, and the thickness runs from the clean face's highest atom to each molecule's highest, both other than H, and is averaged over the cell's molecules. The change of work function is that of the vacuum level over the face, against that under the slab. It leaves out band bending.", "layers": [{"molecules_per_nm²": 4.2, "area_per_molecule_Å²": 23.8, "molecules_in_the_cell": 3, "k_points": "3×2", "energy_of_the_equation_per_molecule_eV": {"rev-vdW-DF2": -1.38, "r²SCAN+rVV10": -1.48, "optB88-vdW": -1.55, "BEEF-vdW": -1.08}, "energy_per_area_in_rev-vdW-DF2_eV_per_nm²": -5.8, "change_of_work_function_eV": {"rev-vdW-DF2": -1.63, "r²SCAN+rVV10": -1.63, "optB88-vdW": -1.63, "BEEF-vdW": -1.58}, "tilt_of_each_tail_degrees": [28, 41, 39], "thickness_Å": 5.7, "gauche_bonds_within_the_cell's_tails": 0, "each_molecule's_bonds_to_the_face_Å": ["S–Ge 2.30", "none", "S–Ge 2.29"], "packings_relaxed_with_the_potential": 476, "DFT's_other_packings_above_it_eV_per_molecule": [0.01, 0.02], "notes_on_the_results": {"doubts": ["Not every molecule has a bond to the face, going by distances.", "Protons moved as it relaxed. In each cell the molecules have given 2 to the face, where by the equation they give 3. The values are of the relaxed structure."]}}, {"molecules_per_nm²": 3.74, "area_per_molecule_Å²": 26.8, "molecules_in_the_cell": 2, "k_points": "2×3", "energy_of_the_equation_per_molecule_eV": {"rev-vdW-DF2": -1.44, "r²SCAN+rVV10": -1.63, "optB88-vdW": -1.59, "BEEF-vdW": -0.95}, "energy_per_area_in_rev-vdW-DF2_eV_per_nm²": -5.4, "change_of_work_function_eV": {"rev-vdW-DF2": -1.89, "r²SCAN+rVV10": -1.9, "optB88-vdW": -1.89, "BEEF-vdW": -1.82}, "tilt_of_each_tail_degrees": [15, 42], "thickness_Å": 5.3, "gauche_bonds_within_the_cell's_tails": 0, "each_molecule's_bonds_to_the_face_Å": ["S–Ge 2.33", "S–Ge 2.35"], "packings_relaxed_with_the_potential": 455, "DFT's_other_packings_above_it_eV_per_molecule": [0.01, 0.03, 0.19]}, {"molecules_per_nm²": 2.8, "area_per_molecule_Å²": 35.7, "molecules_in_the_cell": 1, "k_points": "3×3", "energy_of_the_equation_per_molecule_eV": {"rev-vdW-DF2": -1.74, "r²SCAN+rVV10": -1.92, "optB88-vdW": -1.91, "BEEF-vdW": -1.32}, "energy_per_area_in_rev-vdW-DF2_eV_per_nm²": -4.9, "change_of_work_function_eV": {"rev-vdW-DF2": -1.75, "r²SCAN+rVV10": -1.76, "optB88-vdW": -1.75, "BEEF-vdW": -1.7}, "tilt_of_each_tail_degrees": [58], "thickness_Å": 4.0, "gauche_bonds_within_the_cell's_tails": 0, "each_molecule's_bonds_to_the_face_Å": ["S–Ge 2.31"], "packings_relaxed_with_the_potential": 176, "DFT's_other_packings_above_it_eV_per_molecule": [0.01, 0.09]}], "between_the_densities": {"molecules_per_nm²_with_the_lowest_energy_per_molecule": {"rev-vdW-DF2": 2.8, "r²SCAN+rVV10": 2.8, "optB88-vdW": 2.8, "BEEF-vdW": 2.8}, "one_density_is_within_0.05_eV_of_the_lowest_in_every_method": true, "energy_of_each_added_molecule_eV": {"from 2.80 to 3.74 per nm²": {"rev-vdW-DF2": -0.6, "r²SCAN+rVV10": -0.8, "optB88-vdW": -0.6, "BEEF-vdW": 0.1}, "from 3.74 to 4.20 per nm²": {"rev-vdW-DF2": -0.9, "r²SCAN+rVV10": -0.3, "optB88-vdW": -1.3, "BEEF-vdW": -2.1}}, "note": "An added molecule's energy is a small difference between two layers, which magnifies their errors several times."}, "structure_of_one_layer": {"molecules_per_nm²": 3.74, "cell_Å": [[-8.294, 1.68, 0.0], [1.318, -6.722, 0.0], [0.0, 0.0, 36.0]], "atoms_Å": ["O -4.15 0.84 1.00 held", "Ge -2.33 -1.68 2.46 held", "Ge -1.67 -5.04 2.07 held", "O -1.84 0.10 2.16 held", "O -2.81 -3.46 2.16 held", "O -4.15 0.84 3.44 held", "O -2.33 -1.68 4.26 held", "Ge -4.15 0.84 5.28 held", "Ge -3.49 -2.52 5.51 held", "O -2.38 -4.05 5.39 held", "O -0.95 -6.03 5.39 held", "O -2.33 -1.68 6.68 held", "O -4.19 0.83 7.31", "Ge -2.34 -1.67 8.62", "Ge -1.70 -5.06 8.47", "O -1.87 0.15 8.54", "O -2.79 -3.49 8.59", "O -4.12 0.84 9.82", "O -2.37 -1.62 10.49", "Ge -4.15 0.87 11.90", "Ge -3.47 -2.45 11.80", "O -2.36 -4.01 11.70", "O -0.92 -5.94 11.78", "O -2.34 -1.64 12.98", "O -0.51 -4.20 1.00 held", "Ge -0.00 -0.00 2.46 held", "Ge 0.66 -3.36 2.07 held", "O -6.49 -3.26 2.16 held", "O -0.49 -1.78 2.16 held", "O -0.51 -4.20 3.44 held", "O -0.00 -0.00 4.26 held", "Ge -0.51 -4.20 5.28 held", "Ge -1.16 -0.84 5.51 held", "O -0.06 -2.37 5.39 held", "O -6.92 -2.67 5.39 held", "O -0.00 -0.00 6.68 held", "O -0.52 -4.19 7.27", "Ge -0.01 0.01 8.63", "Ge 0.68 -3.33 8.47", "O -6.53 -3.22 8.58", "O -0.46 -1.81 8.58", "O -0.50 -4.21 9.67", "O -0.05 0.01 10.54", "Ge -0.53 -4.18 11.45", "Ge -1.23 -0.84 11.79", "O -0.11 -2.41 11.69", "O -6.99 -2.68 11.81", "O -0.01 -0.01 13.03", "O -6.47 -0.84 1.00 held", "Ge -4.65 -3.36 2.46 held", "Ge -5.31 0.00 2.07 held", "O -4.17 -1.58 2.16 held", "O -5.14 -5.14 2.16 held", "O -6.47 -0.84 3.44 held", "O -4.65 -3.36 4.26 held", "Ge -6.47 -0.84 5.28 held", "Ge -5.82 -4.20 5.51 held", "O -6.03 0.99 5.39 held", "O -4.60 -0.99 5.39 held", "O -4.65 -3.36 6.68 held", "O -6.46 -0.81 7.31", "Ge -4.66 -3.35 8.64", "Ge -5.31 0.01 8.61", "O -4.21 -1.54 8.56", "O -5.12 -5.16 8.63", "O -6.49 -0.86 9.82", "O -4.68 -3.29 10.57", "Ge -6.51 -0.82 11.85", "Ge -5.84 -4.19 11.73", "O -6.04 1.02 11.72", "O -4.64 -0.95 11.83", "O -4.70 -3.33 13.04", "S -2.72 -5.38 14.17", "C -2.34 -6.86 15.19", "C -2.80 -6.64 16.62", "C -2.35 -7.79 17.53", "C -2.79 -7.59 18.98", "H -1.25 -7.00 15.13", "H -2.83 -7.74 14.75", "H -2.40 -5.68 17.01", "H -3.91 -6.55 16.64", "H -2.76 -8.74 17.14", "H -1.25 -7.88 17.47", "H -2.35 -6.67 19.40", "H -2.47 -8.44 19.61", "H -3.88 -7.50 19.06", "S 1.55 -2.31 14.18", "C 0.16 -3.43 14.62", "C 0.30 -3.89 16.07", "C 1.40 -4.95 16.26", "C 1.52 -5.42 17.71", "H 0.20 -4.32 13.98", "H -0.79 -2.90 14.45", "H 0.49 -3.03 16.73", "H -0.67 -4.32 16.38", "H 1.17 -5.81 15.60", "H 2.36 -4.54 15.91", "H 1.77 -4.58 18.38", "H 2.32 -6.18 17.82", "H 0.58 -5.87 18.06", "H -4.27 -3.97 13.69", "H 0.50 -0.73 13.59"]}, "run_times": ["rev-vdW-DF2 relaxation of a molecule in VASP, with the learned potential PET-MAD-S choosing the steps, 2 runs (15 atoms): 190 to 277 s each on 32 vCPUs (AMD EPYC).", "single points of a molecule in VASP, in rev-vdW-DF2, optB88-vdW, BEEF-vdW (15 atoms): 207 s on 32 vCPUs (Intel Xeon).", "single points of a molecule in VASP, in r²SCAN+rVV10 (15 atoms): 176 s on 32 vCPUs (Intel Xeon).", "search over packings with the learned potential PET-MAD-S and D3, 12 runs (90 to 141 atoms): 500 to 2,022 s each on 32 vCPUs (AMD EPYC, Intel Xeon).", "rev-vdW-DF2 relaxation in VASP, with the learned potential PET-MAD-S choosing the steps, 17 runs (63 to 141 atoms): 456 to 2,270 s each on 32 vCPUs (AMD EPYC, Intel Xeon).", "single points in VASP, in rev-vdW-DF2, optB88-vdW, BEEF-vdW, 5 runs (63 to 141 atoms): 378 to 1,680 s each on 32 vCPUs (AMD EPYC, Intel Xeon).", "single points in VASP, in r²SCAN+rVV10, 6 runs (48 to 141 atoms): 432 to 1,964 s each on 32 vCPUs (AMD EPYC).", "single points in VASP, in rev-vdW-DF2, with spin, 3 runs (63 to 141 atoms): 415 to 1,219 s each on 32 vCPUs (AMD EPYC).", "search over packings with the learned potential PET-MAD-S and D3, 6 runs (57 to 63 atoms): 210 to 450 s each on 16 vCPUs (AMD EPYC, Intel Xeon).", "rev-vdW-DF2 relaxation in VASP, with the learned potential PET-MAD-S choosing the steps, 3 runs (48 atoms): 387 to 780 s each on 16 vCPUs (AMD EPYC).", "single points in VASP, in rev-vdW-DF2, optB88-vdW, BEEF-vdW (48 atoms): 1,382 s on 16 vCPUs (AMD EPYC)."]}